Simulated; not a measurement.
{"material": "F-43m SiGe(110) on Pm-3m SrTiO₃(110)", "family": "junctions of semiconductors and insulators", "design": {"substrate": "SrTiO3", "film": "SiGe", "fit": 1}, "method": "One abrupt interface between two stoichiometric slabs in vacuum, at 0 K, with the film strained to the substrate. Indices are on the axes of each space group's standard setting. Each crystal was relaxed beforehand in r²SCAN+rVV10 in VASP. The learned potential PET-MAD ranked its faces and endings, and with D3 chose the arrangement, and but for magnetic metals and some other magnets set the film's thinning and inner displacements and each slab's far face, which DFT holds as they are. r²SCAN+rVV10 in our DFT code (PAW, 480 eV, dipole correction) relaxed up to 6 Å on each side of the interface, and the same atoms of each slab alone, for up to three pairs of endings. The values are those of the pair with the highest work of separation less the cost of its two cuts, which is the potential's less what the bare slabs gain in DFT. Band edges are those of the unstrained bulk crystals in HSE06, plus any spin–orbit shift from r²SCAN in VASP, lined up by the atoms' potentials in each slab's middle, and followed to the interface along any field there.", "check_against_measurements": {"summary": "The valence offsets were compared with published measurements on 103 pairs, whatever face was measured, and the conduction offsets on 40, many of them derived from measured gaps. They were 0.91 and 0.93 eV off (root mean square). Half of the valence offsets were within 0.38 eV, but 19 missed by over 1 eV, and the worst by 3.9 eV. Sorted afterwards, those with a face that is said to be made neutral by a partly filled plane, or with a warning of a field, did no better than predicting no change, and those with a gap of over 6 eV were about 1.2 eV off. The work and the dipole are unchecked. About a fifth of the library was added after this comparison: most of its magnets, ordered alloys and semimetals, every crystal of over 24 atoms, and those with Pr, Nd or a noble gas.", "properties": {"valence offset": {"bar": "missed, with a mean error in a change of 0.92 eV, against a bar of 0.35 and 1.76 for predicting no change", "least_change_taken_as_resolved": "0.95 eV"}, "conduction offset": {"bar": "missed, with a mean error in a change of 0.70 eV, against a bar of 0.35 and 1.42 for predicting no change", "least_change_taken_as_resolved": "0.95 eV"}}}, "known_limit": "Our DFT code often warns that a k-mesh, which is shifted off Γ, lacks the crystal's symmetry. For 107 bulk crystals with that warning, the HSE06 gaps were within 0.1 eV of VASP's. Its effect on the slabs is untested.", "warnings": ["Nothing tests how far the two crystals would react in time, or whether this interface could be grown. Other faces, endings or oxygen contents can give very different values."], "caution": "Some of these results are doubtful; see the notes after them.", "substrate": {"formula": "SrTiO3", "space_group": "Pm-3m", "lattice_lengths_A": [3.902, 3.902, 3.902], "face": "(110)", "cells_in_the_ending": 1, "outer_planes_before_relaxing": "O, SrTiO at 1.4 Å, O₂ at 2.8 Å (the cut goes through a plane of O₂, and leaves it partly filled, with O)", "on_the_relaxed_bare_face": "each element's outermost atom lies at a depth of 0.0 Å for O, 1.0 Å for Ti and 1.0 Å for Sr", "hse06_gap_eV": 3.34, "r2scan_rvv10_gap_without_spin_orbit_coupling_eV": 2.27, "spin_orbit_coupling_included": true, "bare_ionisation_energy_eV": 7.16, "bare_electron_affinity_eV": 3.83}, "film": {"formula": "SiGe", "space_group": "F-43m", "lattice_lengths_A": [5.53, 5.53, 5.53], "face": "(110)", "cells_in_the_ending": 1, "outer_planes_before_relaxing": "SiGe, SiGe at 2.0 Å", "on_the_relaxed_bare_face": "each element's outermost atom lies at a depth of 0.0 Å for Ge and 0.8 Å for Si", "note": "The lattice lengths are the unstrained crystal's, and the bare levels the strained film's.", "hse06_gap_eV": 1.01, "r2scan_rvv10_gap_without_spin_orbit_coupling_eV": 0.72, "spin_orbit_coupling_included": true, "bare_ionisation_energy_eV": 5.11, "bare_electron_affinity_eV": 4.1}, "fit": "1 cell of SiGe(110) on 1 of SrTiO₃(110), with [1-10] along [001], in 21.5 Å² and 61 atoms; the film is strained by −0.2% and −0.2% in the plane and +0.2% along its normal", "values": {"valence_offset_eV": 3.26, "conduction_offset_eV": 0.94, "work_of_separation_J_per_m2": 1.8, "shortest_distance_across_A": 1.71, "interface_dipole_eV": 1.21, "alignment": "staggered (type II), with the lower conduction edge in SrTiO₃ and the higher valence edge in SiGe"}, "standard_errors": {"valence_offset_eV": 0.2, "conduction_offset_eV": 0.2, "interface_dipole_eV": 0.2}, "definitions": {"valence_offset_eV": "The film's valence edge less the substrate's.", "conduction_offset_eV": "The film's conduction edge less the substrate's.", "work_of_separation_J_per_m2": "The energy to part the interface into two relaxed slabs, with the film still strained.", "shortest_distance_across_A": "The shortest distance between an atom of the substrate and one of the film.", "interface_dipole_eV": "How far joining raises the film's levels against the substrate's, from where a common vacuum level puts them.", "standard_errors": "Rough allowances for tied endings, a field in a slab, charge in r²SCAN's bands or a semimetal's gap on the k-mesh. They aren't statistical, and leave out the method's own error."}, "search": ["the learned potential PET-MAD, with D3's dispersion, relaxed 32 placings, and has a work of separation of 1.96 J/m² for this one", "SrTiO₃ ends, before relaxing and in one cell of its face, in O, SrTiO at 1.4 Å, O₂ at 2.8 Å (the cut goes through a plane of O₂, and leaves it partly filled, with O)", "SiGe ends, before relaxing and in one cell of its face, in SiGe, SiGe at 2.0 Å", "the far face of SiGe, away from the interface, is capped with hydrogen, which the count of atoms includes"], "other_endings": [], "bonding": "shortest distance across 1.71 Å (Si–O, the film's atom first); contacts within 1.17 times their covalent radii and 0.7 Å of both atoms' shortest: Si–O 4.6 per nm² at 1.71 Å, Ge–Sr 4.6 per nm² at 3.22 Å", "structure": {"cell_A": [[3.902, 0.0, 0.0], [0.0, 5.518, 0.0], [0.0, 0.0, 57.6]], "symbols": "O Sr Ti O O O Sr Ti O O O Sr Ti O O O Sr Ti O O O Sr Ti O O O Sr Ti O O O Sr Ti O O Ge Si Ge Si Ge Si Ge Si Ge Si Ge Si Ge Si Ge Si Ge Si Ge Si Ge Si Ge Si H H", "substrate_atoms": 35, "positions_from_the_learned_potential_A": [[1.95, 4.44, 7.25], [0.0, 0.07, 8.33], [1.95, 3.03, 8.28], [0.0, 2.6, 8.16], [1.95, 1.2, 9.57], [1.95, 3.96, 9.83], [0.0, 2.79, 11.1], [1.95, 0.07, 11.06], [0.0, 5.5, 11.07], [1.95, 4.14, 12.45], [1.95, 1.38, 12.45], [0.0, 0.0, 13.83], [1.95, 2.76, 13.83], [0.0, 2.76, 13.83], [1.95, 1.38, 15.21], [1.95, 4.14, 15.21], [0.0, 2.76, 16.59], [1.95, 0.0, 16.59], [0.0, 0.0, 16.59], [1.95, 4.14, 17.97], [1.95, 1.38, 17.97], [0.0, 0.0, 19.35], [1.95, 2.76, 19.35], [0.0, 2.76, 19.35], [1.95, 1.44, 20.85], [1.95, 4.2, 20.7], [0.01, 2.78, 22.02], [1.94, 5.51, 22.11], [0.0, 5.51, 22.14], [1.94, 3.93, 23.35], [1.94, 1.06, 23.79], [0.01, 5.34, 24.95], [2.01, 2.71, 24.7], [3.89, 2.7, 24.67], [1.93, 4.05, 26.16], [1.91, 4.7, 49.1], [3.86, 0.53, 49.11], [3.86, 1.91, 47.17], [1.9, 3.29, 47.18], [1.9, 4.67, 45.22], [3.85, 0.53, 45.22], [3.85, 1.91, 43.26], [1.9, 3.29, 43.26], [1.9, 4.67, 41.3], [3.85, 0.53, 41.31], [3.85, 1.91, 39.35], [1.9, 3.29, 39.35], [1.9, 4.67, 37.39], [3.85, 0.53, 37.39], [3.85, 1.91, 35.43], [1.9, 3.29, 35.43], [1.9, 4.67, 33.47], [3.85, 0.53, 33.47], [3.85, 1.91, 31.51], [1.9, 3.31, 31.49], [1.91, 4.7, 29.54], [3.86, 0.57, 29.53], [3.86, 1.79, 27.5], [1.91, 3.21, 27.63], [1.91, 3.8, 50.35], [3.86, 1.41, 50.32]], "relaxed_positions_A": [[1.95, 4.44, 7.25], [0.0, 0.07, 8.33], [1.95, 3.03, 8.28], [0.0, 2.6, 8.16], [1.95, 1.2, 9.57], [1.95, 3.96, 9.83], [0.0, 2.79, 11.1], [1.95, 0.07, 11.06], [0.0, 5.5, 11.07], [1.95, 4.14, 12.45], [1.95, 1.38, 12.45], [0.0, 0.0, 13.83], [1.95, 2.76, 13.83], [0.0, 2.76, 13.83], [1.95, 1.38, 15.21], [1.95, 4.14, 15.21], [0.0, 2.76, 16.59], [1.95, 0.0, 16.59], [0.0, 0.0, 16.59], [1.95, 4.14, 17.97], [1.95, 1.38, 17.97], [0.0, 0.0, 19.35], [1.95, 2.76, 19.35], [0.0, 2.76, 19.35], [1.95, 1.45, 20.85], [1.95, 4.2, 20.69], [0.01, 2.79, 22.02], [1.96, 5.52, 22.11], [-0.0, 5.52, 22.13], [1.94, 3.91, 23.34], [1.94, 1.03, 23.8], [0.01, 5.34, 24.96], [2.02, 2.72, 24.69], [3.89, 2.69, 24.63], [1.92, 4.02, 26.16], [1.9, 4.64, 49.12], [3.85, 0.47, 49.13], [3.85, 1.85, 47.19], [1.9, 3.23, 47.2], [1.9, 4.61, 45.24], [3.85, 0.47, 45.24], [3.85, 1.85, 43.28], [1.9, 3.23, 43.28], [1.9, 4.61, 41.32], [3.85, 0.47, 41.32], [3.85, 1.85, 39.36], [1.9, 3.23, 39.36], [1.9, 4.61, 37.4], [3.85, 0.47, 37.4], [3.85, 1.85, 35.44], [1.9, 3.23, 35.44], [1.9, 4.61, 33.49], [3.85, 0.47, 33.49], [3.85, 1.86, 31.54], [1.9, 3.24, 31.5], [1.89, 4.64, 29.56], [3.85, 0.51, 29.55], [3.85, 1.75, 27.54], [1.9, 3.17, 27.64], [1.9, 3.74, 50.36], [3.85, 1.35, 50.34]], "largest_force_eV_per_A": 0.018}, "notes_on_the_results": {"warnings": ["The slab of SrTiO₃ carries a field, by which its levels are put 0.24 eV lower at the interface than in its middle. The values are less sure for that.", "SrTiO₃'s bare levels, and so the dipole, are those of its partly filled plane, and may be far from a real surface's. So may the line-up, where the crystals hardly bond.", "Alone, the slab of SiGe has states deep in its gap, as a face that isn't fully reconstructed does. Its bare levels, the dipole and the work may therefore be far from a real surface's, and so may the line-up where the crystals hardly bond.", "In r²SCAN's narrower gaps the two crystals' bands overlap, so charge that passes between them may make the offsets too small."]}, "run_times": ["structure search with the learned potential PET-MAD and D3 (61 atoms): 168 s on 16 vCPUs (AMD EPYC).", "r²SCAN+rVV10 potentials and edges of a bulk crystal in our DFT code, 2 runs (2 to 5 atoms): 3 to 4 s each on 16 vCPUs (AMD EPYC).", "HSE06 band edges of a bulk crystal in our DFT code, 2 runs (2 to 5 atoms): 4 to 5 s each on 16 vCPUs (AMD EPYC, Intel Xeon).", "r²SCAN+rVV10 relaxation of a slab in our DFT code, 3 runs (26 to 61 atoms): 30 to 139 s each on 16 vCPUs (AMD EPYC).", "r²SCAN+rVV10 single point of a slab in our DFT code, 3 runs (26 to 61 atoms): 11 to 84 s each on 16 vCPUs (AMD EPYC)."]}